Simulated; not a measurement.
{"material": "amorphous Si₈₁Ta₁₉ oxynitride with 28% N", "family": "silicate, aluminate and oxynitride glasses", "design": {"Al": 0, "Mg": 0, "Sr": 0, "La": 0, "Y": 0, "Sc": 0, "Ta": 19, "Ti": 0, "nitrogen": 28}, "nominal_atomic_percent": {"Si": 28.54, "Ta": 6.7, "O": 46.63, "N": 18.13}, "method": "One small cell of this glass, which a learned potential quenched from the melt. r²SCAN in the DFT code relaxed the atoms without spin, in a cell whose volume the potential had set, and HSE06 was run on the result. A gap lies between a cell's highest filled and lowest empty levels at Γ, so tail and defect states count. The formation energy is from the elements' crystals and O₂ and N₂ molecules, with no correction. The quench is many orders of magnitude faster than any real melt's, and the glass has no hydrogen or pores, so a deposited film may be denser or lighter. This composition may crystallise, unmix or lose nitrogen when it is really melted.", "check_against_measurements": "None of these values has been checked against measurements.", "atoms_in_the_cell": {"N": 15, "O": 38, "Si": 24, "Ta": 5}, "shows_crystalline_order": false, "formation_energy_ev_per_atom": -2.296, "r2scan_gap_ev": 2.275, "hse06_gap_ev": 3.205, "relaxation": {"converged": true, "steps": 10, "energy_change_ev": -0.225, "largest_force_left_ev_per_angstrom": 0.014}, "structure_from_the_learned_potential": {"cubic_cell_side_angstrom": 10.48, "positions_angstrom": {"N": [[3.942, 3.367, 4.876], [10.323, 1.553, 4.751], [1.216, 1.499, 9.521], [1.684, 4.253, 8.884], [3.999, 8.909, 2.408], [6.878, 7.748, 4.676], [1.601, 7.406, 9.553], [7.409, 5.478, 2.694], [10.101, 0.349, 7.48], [6.564, 0.24, 3.987], [2.237, 0.439, 3.397], [1.466, 4.869, 1.18], [7.297, 0.804, 8.554], [8.212, 1.505, 6.299], [1.869, 2.84, 3.23]], "O": [[5.709, 7.505, 7.072], [1.626, 9.238, 1.2], [7.721, 3.513, 8.221], [8.069, 2.879, 3.521], [9.122, 7.487, 3.034], [9.548, 5.132, 9.459], [2.214, 4.681, 6.295], [6.139, 9.633, 0.095], [7.236, 4.653, 0.053], [0.019, 5.6, 7.06], [4.014, 8.375, 9.742], [8.37, 0.374, 0.457], [2.176, 9.684, 8.235], [3.902, 1.054, 5.236], [3.163, 2.318, 7.63], [2.19, 5.359, 3.774], [9.148, 2.788, 10.337], [5.639, 2.443, 6.912], [5.526, 6.462, 0.818], [6.005, 1.756, 0.312], [1.159, 8.506, 3.557], [10.2, 7.225, 0.624], [10.382, 1.299, 2.101], [6.582, 8.191, 2.309], [3.598, 2.67, 10.313], [0.167, 3.023, 7.043], [0.036, 9.719, 9.827], [5.266, 3.989, 1.519], [4.304, 8.731, 5.268], [10.143, 4.389, 2.955], [8.82, 5.095, 4.996], [3.154, 7.461, 7.331], [9.261, 9.831, 4.012], [4.183, 6.074, 5.344], [4.316, 1.808, 2.398], [7.803, 9.182, 6.854], [10.074, 7.54, 5.382], [8.15, 6.64, 6.909]], "Si": [[6.907, 0.539, 10.216], [4.738, 2.537, 1.015], [6.375, 5.134, 1.316], [1.037, 4.385, 7.318], [4.315, 7.414, 6.233], [2.778, 8.215, 8.688], [4.132, 2.321, 6.255], [1.313, 4.384, 2.766], [3.359, 1.928, 3.772], [2.469, 2.718, 9.111], [10.047, 1.71, 6.367], [9.43, 6.191, 6.038], [0.707, 8.378, 0.167], [0.904, 1.48, 3.441], [10.069, 8.41, 3.992], [7.082, 2.203, 7.532], [8.388, 4.061, 9.613], [3.146, 4.854, 4.999], [0.891, 0.077, 8.613], [7.548, 7.149, 3.202], [7.139, 7.761, 6.364], [8.374, 0.072, 7.416], [8.622, 4.437, 3.503], [2.291, 9.388, 2.711]], "Ta": [[8.276, 1.065, 4.21], [5.051, 8.294, 0.846], [5.554, 9.144, 3.873], [0.8, 5.639, 10.161], [10.047, 1.236, 0.294]]}}, "structure_relaxed_by_dft": {"cubic_cell_side_angstrom": 10.48, "positions_angstrom": {"N": [[3.913, 3.401, 4.866], [10.325, 1.568, 4.725], [1.216, 1.491, 9.522], [1.67, 4.247, 8.896], [4.001, 8.886, 2.401], [6.881, 7.754, 4.679], [1.554, 7.436, 9.519], [7.394, 5.479, 2.69], [10.138, 0.335, 7.446], [6.58, 0.247, 4.048], [2.236, 0.44, 3.355], [1.478, 4.927, 1.18], [7.321, 0.802, 8.544], [8.238, 1.489, 6.285], [1.864, 2.851, 3.203]], "O": [[5.743, 7.469, 7.098], [1.608, 9.269, 1.167], [7.731, 3.497, 8.216], [8.055, 2.88, 3.55], [9.116, 7.466, 3.04], [9.485, 5.159, 9.51], [2.238, 4.74, 6.321], [6.143, 9.624, 0.067], [7.204, 4.537, 0.085], [0.0, 5.575, 7.079], [3.983, 8.342, 9.792], [8.354, 0.374, 0.468], [2.21, 9.699, 8.25], [3.855, 1.085, 5.209], [3.173, 2.343, 7.626], [2.164, 5.375, 3.779], [9.188, 2.786, 10.338], [5.647, 2.417, 6.883], [5.543, 6.444, 0.831], [5.99, 1.745, 0.299], [1.145, 8.493, 3.512], [10.186, 7.241, 0.637], [10.348, 1.279, 2.112], [6.571, 8.206, 2.33], [3.574, 2.654, 10.334], [0.222, 3.006, 7.012], [10.477, 9.751, 9.817], [5.215, 3.988, 1.539], [4.418, 8.772, 5.336], [10.127, 4.387, 2.929], [8.829, 5.112, 4.975], [3.187, 7.469, 7.347], [9.247, 9.803, 4.054], [4.17, 6.136, 5.308], [4.33, 1.796, 2.41], [7.819, 9.171, 6.871], [10.077, 7.538, 5.384], [8.161, 6.627, 6.915]], "Si": [[6.9, 0.53, 10.212], [4.724, 2.529, 1.025], [6.354, 5.105, 1.329], [1.06, 4.383, 7.313], [4.353, 7.417, 6.257], [2.766, 8.209, 8.7], [4.123, 2.347, 6.226], [1.304, 4.402, 2.766], [3.356, 1.969, 3.764], [2.464, 2.717, 9.118], [10.075, 1.711, 6.335], [9.443, 6.187, 6.038], [0.683, 8.381, 0.157], [0.915, 1.485, 3.425], [10.075, 8.387, 3.985], [7.091, 2.188, 7.504], [8.38, 4.04, 9.619], [3.139, 4.899, 4.997], [0.903, 0.072, 8.616], [7.545, 7.151, 3.202], [7.16, 7.752, 6.372], [8.411, 0.06, 7.41], [8.62, 4.44, 3.496], [2.281, 9.393, 2.678]], "Ta": [[8.288, 1.054, 4.197], [5.06, 8.278, 0.848], [5.558, 9.139, 3.884], [0.771, 5.639, 10.165], [10.052, 1.225, 0.298]]}}, "run_times": ["a learned potential's quench at 7 K/ps in LAMMPS, 4 melts to a run, 4 runs (400 to 403 atoms): 3,954 to 4,031 s each on 4 vCPUs (Intel Xeon).", "a learned potential's quench of 6 small cells in LAMMPS (82 atoms): 208 s on 4 vCPUs (AMD EPYC).", "r²SCAN relaxation, 6 runs (77 to 82 atoms): 39 to 84 s each on 16 vCPUs (AMD EPYC).", "r²SCAN single point, 6 runs (77 to 82 atoms): 5 to 9 s each on 16 vCPUs (AMD EPYC, Intel Xeon).", "HSE06 single point, 6 runs (77 to 82 atoms): 11 to 20 s each on 16 vCPUs (AMD EPYC, Intel Xeon)."]}